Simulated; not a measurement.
{"material": "amorphous As₄₀Ge₅Te₄₉S₆", "family": "chalcogenide glasses", "design": {"Ge": 5, "As": 40, "Sb": 0, "Si": 0, "Ga": 0, "chalcogens": {"Te": 89, "S": 11}}, "nominal_atomic_percent": {"As": 40, "Ge": 5, "Te": 48.95, "S": 6.05}, "method": "One small cell of this glass, which a learned potential quenched from the melt. r²SCAN-D3 in the DFT code relaxed the atoms without spin, in a cell whose volume the potential had set, and HSE06 was run on the result. A gap lies between a cell's highest filled and lowest empty levels at Γ. The gap without tail states leaves about four orbitals per hundred atoms out of each band. The formation energy is from the elements' crystals, with no correction. The quench is many orders of magnitude faster than any real melt's, and the glass has no hydrogen or pores, so a deposited film may be denser or lighter. This composition may crystallise or unmix when it is really melted. In tests r²SCAN-D3 lowered the potential's resting cells by 20 to 75 meV/atom, so the potential's structures are approximate.", "check_against_measurements": "None of these values has been checked against measurements.", "atoms_in_the_cell": {"As": 32, "Ge": 4, "S": 5, "Te": 39}, "shows_crystalline_order": false, "formation_energy_ev_per_atom": 0.075, "r2scan_gap_ev": 0.619, "r2scan_gap_without_tail_states_ev": 1.071, "hse06_gap_ev": 0.958, "hse06_gap_without_tail_states_ev": 1.442, "relaxation": {"converged": true, "steps": 17, "energy_change_ev": -2.059, "largest_force_left_ev_per_angstrom": 0.051}, "structure_from_the_learned_potential": {"cubic_cell_side_angstrom": 13.649, "positions_angstrom": {"As": [[8.501, 7.715, 1.643], [1.724, 1.557, 0.388], [13.294, 9.273, 2.668], [7.771, 9.555, 0.155], [7.206, 8.299, 3.698], [8.619, 11.68, 5.538], [12.681, 7.075, 5.657], [4.899, 12.822, 4.896], [1.685, 1.797, 3.729], [4.357, 13.305, 12.562], [3.588, 0.101, 1.242], [4.318, 3.885, 9.081], [2.365, 5.44, 9.17], [5.477, 5.59, 10.525], [2.049, 5.038, 11.666], [9.597, 12.21, 7.803], [8.797, 5.757, 5.752], [1.183, 5.407, 2.926], [7.171, 11.608, 11.135], [7.546, 4.723, 7.684], [2.373, 0.37, 7.313], [1.224, 5.886, 5.37], [0.1, 13.271, 0.406], [9.634, 12.015, 11.27], [12.333, 7.417, 11.911], [2.874, 11.404, 11.95], [0.088, 9.33, 5.119], [5.178, 4.639, 6.85], [6.72, 6.135, 0.912], [8.173, 4.134, 0.363], [3.97, 7.319, 9.508], [13.436, 11.707, 8.117]], "Ge": [[11.655, 1.091, 9.756], [9.376, 2.448, 9.379], [9.797, 9.799, 12.364], [11.745, 4.672, 8.429]], "S": [[9.998, 4.64, 9.826], [8.174, 2.587, 7.403], [4.21, 5.245, 12.373], [9.142, 7.61, 6.902], [11.883, 9.365, 13.039]], "Te": [[3.61, 11.385, 9.346], [6.25, 2.169, 3.445], [5.93, 5.967, 3.432], [11.404, 0.253, 6.992], [3.369, 3.807, 3.268], [9.101, 7.923, 10.69], [6.214, 11.057, 6.421], [0.934, 2.335, 6.237], [4.765, 1.234, 6.576], [7.324, 2.04, 11.029], [9.761, 3.859, 2.474], [11.36, 1.789, 12.514], [12.905, 7.027, 8.377], [9.71, 13.413, 13.485], [2.392, 12.188, 5.409], [3.71, 8.363, 1.151], [1.936, 11.694, 1.502], [1.277, 7.42, 12.523], [6.447, 13.566, 9.504], [11.259, 10.999, 2.791], [5.071, 7.262, 7.13], [7.392, 9.657, 9.353], [8.953, 1.417, 3.534], [11.594, 5.627, 0.072], [11.09, 4.296, 5.914], [2.666, 1.423, 11.583], [6.248, 2.346, 0.665], [7.516, 11.693, 1.617], [1.532, 9.66, 8.752], [13.506, 2.98, 9.393], [2.402, 8.17, 4.805], [12.45, 0.001, 2.702], [11.967, 6.953, 2.604], [11.296, 10.205, 8.274], [13.263, 12.663, 10.543], [9.892, 9.36, 5.023], [13.329, 3.221, 2.797], [4.629, 9.471, 12.46], [5.288, 10.025, 2.863]]}}, "structure_relaxed_by_dft": {"cubic_cell_side_angstrom": 13.649, "positions_angstrom": {"As": [[8.534, 7.447, 1.814], [1.303, 1.648, 0.324], [13.431, 9.256, 2.761], [7.982, 9.281, 0.235], [7.018, 7.903, 3.736], [8.57, 11.563, 5.511], [13.015, 7.113, 5.729], [4.973, 12.776, 4.997], [1.387, 1.944, 3.477], [4.258, 13.482, 12.676], [3.276, 0.374, 1.291], [4.381, 3.849, 8.955], [2.409, 5.384, 9.024], [5.521, 5.572, 10.381], [2.09, 4.987, 11.47], [9.633, 12.26, 7.68], [8.735, 5.802, 5.732], [1.634, 5.76, 3.086], [7.056, 11.481, 11.176], [7.513, 4.684, 7.684], [2.284, 0.517, 7.287], [1.696, 6.19, 5.547], [13.341, 13.383, 0.299], [9.495, 11.947, 11.321], [12.518, 7.414, 11.913], [2.783, 11.514, 12.353], [0.041, 9.489, 5.249], [5.228, 4.536, 6.715], [6.868, 5.974, 0.691], [8.246, 3.924, 0.341], [3.989, 7.283, 9.366], [13.348, 11.704, 8.251]], "Ge": [[11.581, 1.151, 9.022], [9.355, 2.416, 9.354], [9.946, 9.768, 12.398], [11.66, 4.808, 8.401]], "S": [[9.985, 4.53, 9.891], [8.257, 2.567, 7.355], [4.25, 5.13, 12.184], [9.172, 7.712, 6.841], [12.213, 9.568, 12.516]], "Te": [[3.372, 11.612, 9.545], [6.725, 1.935, 3.676], [5.817, 5.626, 3.067], [11.412, 0.224, 6.57], [3.303, 3.702, 2.933], [8.958, 7.812, 10.989], [6.243, 10.938, 6.577], [0.913, 2.408, 6.011], [4.77, 1.169, 6.636], [7.317, 1.956, 10.957], [9.744, 3.882, 2.497], [11.442, 1.374, 13.121], [12.789, 7.141, 8.463], [9.283, 13.326, 13.547], [2.402, 12.316, 5.348], [3.643, 8.264, 1.014], [2.432, 11.619, 1.627], [1.516, 7.504, 12.255], [6.494, 13.462, 9.438], [11.366, 10.926, 2.387], [5.2, 7.172, 7.041], [7.484, 9.6, 9.348], [9.384, 1.282, 3.287], [11.46, 6.076, 0.204], [10.962, 4.395, 5.926], [2.468, 1.406, 11.606], [6.324, 2.228, 0.961], [7.366, 11.303, 1.84], [1.249, 9.885, 9.333], [13.38, 3.016, 9.233], [2.562, 8.718, 5.41], [12.671, 13.312, 2.888], [11.993, 7.042, 2.928], [11.182, 10.216, 8.265], [12.786, 13.013, 10.492], [9.756, 9.259, 4.967], [13.391, 3.96, 2.946], [4.528, 9.524, 12.417], [5.239, 9.788, 2.94]]}}, "run_times": ["a learned potential's quench at 0.5 K/ps in LAMMPS, 4 melts to a run, 4 runs (399 to 400 atoms): 6,869 to 7,013 s each on 4 vCPUs (AMD EPYC).", "a learned potential's quench of 6 small cells in LAMMPS (80 atoms): 196 s on 4 vCPUs (AMD EPYC).", "r²SCAN-D3 relaxation, 6 runs (79 to 81 atoms): 164 to 427 s each on 16 vCPUs (AMD EPYC).", "r²SCAN-D3 single point, 6 runs (79 to 81 atoms): 15 to 19 s each on 16 vCPUs (AMD EPYC, Intel Xeon).", "HSE06 single point, 6 runs (79 to 81 atoms): 43 to 55 s each on 16 vCPUs (AMD EPYC, Intel Xeon)."]}